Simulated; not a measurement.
{"material": "Pmmn Cu₃Sn(100) on Pnma YFeO₃(110)", "family": "metals on semiconductors and insulators", "design": {"substrate": "YFeO3", "film": "Cu3Sn", "fit": 1}, "method": "One abrupt interface between two stoichiometric slabs in vacuum, at 0 K, with the film strained to the substrate. Indices are on the axes of each space group's standard setting. Each crystal was relaxed beforehand in r²SCAN+rVV10 in VASP. The learned potential PET-MAD ranked its faces and endings, and with D3 chose the arrangement, and but for magnetic metals and some other magnets set the film's thinning and inner displacements and each slab's far face, which DFT holds as they are. r²SCAN+rVV10 in our DFT code (PAW, 480 eV, dipole correction) relaxed up to 6 Å on each side of the interface, and the same atoms of each slab alone, for up to three pairs of endings. The values are those of the pair with the highest work of separation less the cost of its two cuts, which is the potential's less what the bare slabs gain in DFT. Band edges are those of the unstrained bulk crystals in HSE06, plus any spin–orbit shift from r²SCAN in VASP, lined up by the atoms' potentials in each slab's middle, and followed to the interface along any field there.", "check_against_measurements": {"summary": "The barriers were compared with published measurements on 249 pairs, whatever face was measured and with a pair's two barriers related by its measured gap, and were 0.45 eV off for electrons and 0.53 for holes (root mean square), with the largest misses on wide gaps. Their differences between two substrates under one metal beat predicting none, though for electrons only narrowly without the gaps of over 5 eV, but those between two metals on one substrate didn't: they were 0.44 eV off against 0.38, though 70% of those measured at 0.2 eV or more had the right sign. The works were compared with those of 62 pairs, mostly from liquid drops on ceramics or glass and then raised by 28% (the median by which the solid metals' calculated surface energies exceed their liquids' measured surface tensions), and were 0.76 J/m² too high on average, most of all on nitrides, SiC and diamond, and their differences were worse than predicting none (1.04 against 0.54 J/m²). The dipole is unchecked. Where two metals' barriers were calculated to differ by 0.65 eV or more, the measured difference was typically a third of that, so a ranking of metals is the calculation's, and may not hold in real contacts. The 25 electron barriers that were calculated at 0.6 eV or less, with 1.5 eV or more for holes, were 0.5 eV too low on average. About a fifth of the library was added after this comparison: most of its magnets, ordered alloys and semimetals, every crystal of over 24 atoms, and those with Pr, Nd or a noble gas. Eleven electron barriers with those metals, seven of them Cr's, were then 0.77 eV off, or 0.43 without Cr on BN, which was 2.2 eV too low. Three more were stopped unfinished.", "properties": {"electron barrier": {"bar": "missed, with an error in a change of substrate of 0.63 eV, against a bar of 0.40 and 1.31 for predicting no change", "least_change_taken_as_resolved": "0.65 eV"}, "hole barrier": {"bar": "missed, with an error in a change of substrate of 0.80 eV, against a bar of 0.40 and 1.71 for predicting no change", "least_change_taken_as_resolved": "0.8 eV"}}, "failed": {"a barrier's change between two metals on one substrate": "an error of 0.44 eV, against a bar of 0.40 and 0.38 for predicting no change", "work of separation": "an error in a change of 1.04 J/m², against a bar of 0.45 and 0.54 for predicting no change"}}, "known_limit": "Against measurements of liquid metals on crystals with a gap, this method's works of separation did worse than predicting no change. They are those of ideal, clean faces, and can be many times the measured ones, above all on diamond, SiC and nitrides.", "warnings": ["HSE06 can miss a magnet's gap by over 1 eV. It makes those of iron(III)'s and chromium(III)'s oxides too wide, and those of manganese(II)'s compounds too narrow.", "Nothing tests how far the two crystals would react in time, or whether this interface could be grown. Other faces, endings or oxygen contents can give very different values."], "caution": "Some of these results are doubtful; see the notes after them.", "substrate": {"formula": "YFeO3", "space_group": "Pnma", "lattice_lengths_A": [5.588, 7.568, 5.253], "face": "(110)", "cells_in_the_ending": 1, "outer_planes_before_relaxing": "O₂, YO at 0.6 Å, Fe₂ at 1.3 Å, YO at 2.0 Å (the cut goes through a plane of YO₃, and leaves it partly filled, with O₂)", "on_the_relaxed_bare_face": "each element's outermost atom lies at a depth of 0.0 Å for O, 0.5 Å for Y and 1.2 Å for Fe", "space_group_note": "The group is that without the spins. The cell was relaxed in a magnetic order of lower symmetry.", "hse06_gap_eV": 3.63, "r2scan_rvv10_gap_without_spin_orbit_coupling_eV": 1.64, "spin_orbit_coupling_included": false, "bare_ionisation_energy_eV": 7.04, "bare_electron_affinity_eV": 3.41}, "film": {"formula": "Cu3Sn", "space_group": "Pmmn", "lattice_lengths_A": [4.282, 5.459, 4.757], "face": "(100)", "cells_in_the_ending": 1, "outer_planes_before_relaxing": "Cu₃Sn, Cu₃Sn at 2.1 Å", "on_the_relaxed_bare_face": "each element's outermost atom lies at a depth of 0.0 Å for Sn and 0.3 Å for Cu", "note": "The lattice lengths are the unstrained crystal's, and the bare levels the strained film's.", "bare_work_function_eV": 4.7}, "fit": "2 cells of Cu₃Sn(100) on 1 of YFeO₃(110), with [010] along [001], in 49.4 Å² and 148 atoms; the film is strained by −1.1% and −3.8% in the plane and +2.7% along its normal", "values": {"electron_barrier_eV": 0.97, "hole_barrier_eV": 2.66, "work_of_separation_J_per_m2": 0.92, "shortest_distance_across_A": 1.95, "interface_dipole_eV": 0.32}, "standard_errors": {"work_of_separation_J_per_m2": 0.04, "electron_barrier_eV": 0.17, "hole_barrier_eV": 0.17, "interface_dipole_eV": 0.48, "shortest_distance_across_A": 0.02}, "definitions": {"electron_barrier_eV": "The substrate's conduction edge less the Fermi level.", "hole_barrier_eV": "The Fermi level less the substrate's valence edge.", "work_of_separation_J_per_m2": "The energy to part the interface into two relaxed slabs, with the film still strained.", "shortest_distance_across_A": "The shortest distance between an atom of the substrate and one of the film.", "interface_dipole_eV": "How far joining raises the film's levels against the substrate's, from where a common vacuum level puts them.", "standard_errors": "Rough allowances for tied endings, a field in a slab, charge in r²SCAN's bands or a semimetal's gap on the k-mesh. They aren't statistical, and leave out the method's own error."}, "search": ["the learned potential PET-MAD, with D3's dispersion, relaxed 32 placings of 2 pairs of endings, and has a work of separation of 0.93 J/m² for this one", "YFeO₃ ends, before relaxing and in one cell of its face, in O₂, YO at 0.6 Å, Fe₂ at 1.3 Å, YO at 2.0 Å (the cut goes through a plane of YO₃, and leaves it partly filled, with O₂)", "Cu₃Sn ends, before relaxing and in one cell of its face, in Cu₃Sn, Cu₃Sn at 2.1 Å", "the potential has no spin, and was given Ga in place of Fe"], "other_endings": ["in the same DFT with YFeO₃ ending in Y, O₂ at 0.4 Å, O at 0.8 Å, Fe₂ at 1.4 Å (the cut goes through a plane of O₄, and leaves it partly filled, with O₂), which ranks 0.13 J/m² behind: electron barrier 1.31 eV, hole barrier 2.32 eV, dipole +1.28 eV and work of separation 0.83 J/m², with a bare ionisation energy of 5.74 eV for YFeO₃ and Cu–O nearest across (its joined cell's furthest atom, of Y, moved 0.79 Å)", "another pair of endings ties with the first, in this ranking or in the potential's alone, so its values could have come first"], "bonding": "shortest distance across 1.95 Å (Cu–O, the film's atom first); contacts within 1.17 times their covalent radii and 0.7 Å of both atoms' shortest: Cu–O 2.0 per nm² at 1.95 Å, Sn–O 4.0 per nm² at 2.16–2.20 Å, Cu–Y 2.0 per nm² at 2.92 Å", "magnetism": ["bulk YFeO₃ is antiferromagnetic, with 4.0 µB on Fe, which came lowest from 4 collinear starts in VASP's r²SCAN before it was relaxed, by 82 meV for each magnetic atom; longer and non-collinear orders weren't tried, and the real crystal's may differ", "in our DFT code's spheres, which differ from VASP's, its magnetic atoms nearest the interface have 3.1 to 3.6 µB on Fe, against 3.4 to 3.5 µB on Fe at the bare face; inside the slab they have 3.8 µB on Fe", "YFeO₃'s cells are counted as magnetic ones, and its slab's moments needn't cancel", "YFeO₃'s edges leave out spin–orbit coupling", "with spins started as in the bulk, the joined cell has −1.0 µB, and its parts 0.0"], "moments_of_the_structures_atoms_bohr_magnetons": [-0.25, -0.17, -0.01, -0.23, -3.42, -3.53, -0.1, -0.0, -0.08, -0.03, 0.04, 0.02, 0.0, -0.07, 3.73, 3.71, 0.01, -0.0, 0.01, -0.01, 0.01, -0.01, 0.0, -0.02, -3.76, -3.78, -0.01, -0.0, 0.01, 0.02, -0.01, -0.0, -0.0, 0.02, 3.79, 3.79, 0.01, 0.0, -0.0, -0.01, 0.01, 0.0, 0.0, -0.01, -3.79, -3.79, -0.01, 0.0, 0.0, 0.01, -0.01, 0.0, -0.0, 0.01, 3.79, 3.79, 0.01, 0.0, -0.0, -0.01, 0.01, -0.0, 0.0, -0.01, -3.79, -3.79, -0.01, 0.0, -0.01, 0.02, -0.01, 0.0, -0.0, 0.01, 3.79, 3.8, 0.05, -0.0, 0.01, -0.03, -0.0, 0.0, -0.0, -0.0, -3.75, -3.73, -0.04, 0.0, -0.01, 0.01, 0.06, -0.02, 0.0, -0.02, 3.06, 3.55, 0.06, 0.0, 0.11, 0.18, 0.0, -0.0, -0.0, -0.0, 0.0, 0.0, -0.0, 0.0, -0.0, -0.0, -0.0, -0.0, -0.0, 0.0, -0.0, -0.0, 0.0, 0.0, 0.0, -0.0, 0.0, -0.0, 0.0, 0.0, -0.0, -0.0, -0.0, -0.0, 0.0, 0.0, -0.0, 0.0, 0.0, -0.0, 0.0, -0.0, -0.0, 0.0, -0.0, -0.0, 0.0, -0.0, 0.0, 0.0, 0.0, 0.01, 0.0, 0.0], "structure": {"cell_A": [[5.253, 0.0, 0.0], [0.0, 9.408, 0.0], [0.0, 0.0, 50.4]], "symbols": "O O Y O Fe Fe O Y O O O O Y O Fe Fe O Y O O O O Y O Fe Fe O Y O O O O Y O Fe Fe O Y O O O O Y O Fe Fe O Y O O O O Y O Fe Fe O Y O O O O Y O Fe Fe O Y O O O O Y O Fe Fe O Y O O O O Y O Fe Fe O Y O O O O Y O Fe Fe O Y O O Cu Cu Cu Sn Cu Cu Cu Sn Cu Cu Cu Sn Cu Cu Cu Sn Cu Cu Cu Sn Cu Cu Cu Sn Cu Cu Cu Sn Cu Cu Cu Sn Cu Cu Cu Sn Cu Cu Cu Sn Cu Cu Cu Sn Cu Cu Cu Sn", "substrate_atoms": 100, "positions_from_the_learned_potential_A": [[0.54, 9.02, 7.23], [3.39, 1.25, 7.64], [2.55, 8.66, 7.71], [3.7, 6.58, 7.79], [2.51, 5.6, 8.72], [5.03, 0.72, 8.44], [1.21, 4.36, 8.91], [2.59, 2.5, 9.27], [1.83, 7.23, 9.46], [4.13, 8.87, 9.65], [1.54, 0.53, 9.65], [4.78, 2.26, 9.68], [4.96, 6.83, 9.74], [3.69, 4.8, 10.02], [0.09, 3.87, 10.62], [2.53, 8.58, 10.73], [1.64, 2.9, 11.32], [0.08, 0.93, 11.49], [0.58, 5.53, 11.54], [3.62, 7.2, 11.76], [1.0, 8.29, 11.89], [3.18, 0.58, 11.96], [2.74, 5.14, 12.11], [4.25, 3.19, 12.26], [2.63, 2.21, 12.9], [0.0, 6.91, 12.9], [1.01, 1.22, 13.52], [2.53, 8.67, 13.71], [2.05, 3.86, 13.85], [4.24, 5.56, 14.01], [1.62, 6.61, 14.03], [4.67, 8.31, 14.2], [5.15, 3.5, 14.34], [3.64, 1.55, 14.52], [0.0, 0.55, 15.14], [2.63, 5.26, 15.14], [1.62, 8.96, 15.77], [0.1, 7.01, 15.95], [0.58, 2.2, 16.09], [3.64, 3.9, 16.26], [1.01, 4.95, 16.28], [3.21, 6.65, 16.44], [2.73, 1.84, 16.58], [4.24, 9.29, 16.77], [2.63, 8.3, 17.39], [0.0, 3.6, 17.39], [1.01, 7.3, 18.02], [2.53, 5.35, 18.2], [2.05, 0.54, 18.34], [4.24, 2.24, 18.51], [1.62, 3.29, 18.53], [4.67, 4.99, 18.69], [5.15, 0.18, 18.83], [3.64, 7.63, 19.02], [0.0, 6.64, 19.64], [2.63, 1.94, 19.64], [1.62, 5.64, 20.26], [0.1, 3.69, 20.45], [0.58, 8.29, 20.59], [3.64, 0.58, 20.75], [1.01, 1.63, 20.77], [3.21, 3.33, 20.94], [2.73, 7.93, 21.08], [4.24, 5.97, 21.26], [2.63, 4.98, 21.89], [0.0, 0.28, 21.89], [1.01, 3.99, 22.51], [2.53, 2.03, 22.7], [2.05, 6.63, 22.84], [4.24, 8.33, 23.0], [1.62, 9.38, 23.02], [4.67, 1.67, 23.19], [5.15, 6.27, 23.33], [3.64, 4.31, 23.51], [5.25, 3.32, 24.09], [2.63, 8.03, 24.12], [1.62, 2.34, 24.78], [0.11, 0.39, 24.9], [0.53, 4.95, 25.09], [3.6, 6.67, 25.22], [0.99, 7.73, 25.29], [3.21, 9.4, 25.49], [2.7, 4.59, 25.5], [4.27, 2.63, 25.71], [2.7, 1.66, 26.37], [5.16, 6.36, 26.33], [1.06, 0.72, 27.02], [2.39, 8.1, 27.22], [2.14, 3.27, 27.33], [4.16, 4.98, 27.43], [1.5, 6.07, 27.42], [4.5, 7.72, 27.67], [5.21, 2.98, 27.73], [3.84, 1.18, 28.11], [5.16, 9.36, 28.37], [2.46, 4.79, 28.51], [1.23, 8.39, 29.2], [5.21, 6.32, 29.4], [0.83, 4.25, 29.39], [3.13, 5.91, 29.79], [1.32, 0.76, 42.83], [2.64, 2.99, 42.81], [5.25, 2.99, 42.81], [3.94, 0.65, 43.17], [3.94, 3.77, 40.7], [2.67, 1.5, 40.71], [5.22, 1.5, 40.71], [1.32, 3.85, 40.69], [1.32, 0.83, 38.53], [2.63, 3.0, 38.52], [0.0, 3.0, 38.52], [3.94, 0.65, 38.5], [3.94, 3.72, 36.33], [2.62, 1.52, 36.34], [5.24, 1.51, 36.33], [1.3, 3.86, 36.36], [1.27, 0.8, 34.15], [2.58, 3.02, 34.2], [5.25, 3.01, 34.15], [3.89, 0.66, 34.13], [3.85, 3.68, 32.08], [2.58, 1.56, 32.0], [5.22, 1.52, 31.92], [1.21, 3.87, 31.64], [1.32, 5.47, 42.83], [2.64, 7.7, 42.81], [5.25, 7.7, 42.81], [3.94, 5.35, 43.17], [3.94, 8.48, 40.7], [2.67, 6.2, 40.71], [5.22, 6.2, 40.71], [1.32, 8.56, 40.69], [1.32, 5.53, 38.53], [2.63, 7.71, 38.52], [0.0, 7.71, 38.52], [3.94, 5.36, 38.5], [3.96, 8.42, 36.35], [2.66, 6.23, 36.32], [0.01, 6.22, 36.35], [1.35, 8.57, 36.32], [1.36, 5.45, 34.22], [2.55, 7.68, 33.96], [5.25, 7.78, 34.23], [3.97, 5.4, 34.1], [4.07, 8.52, 31.94], [2.82, 6.23, 31.77], [0.3, 6.41, 32.22], [1.43, 8.7, 31.45]], "relaxed_positions_A": [[0.54, 9.02, 7.23], [3.39, 1.25, 7.64], [2.55, 8.66, 7.71], [3.7, 6.58, 7.79], [2.51, 5.6, 8.72], [5.03, 0.72, 8.44], [1.21, 4.36, 8.91], [2.59, 2.5, 9.27], [1.83, 7.23, 9.46], [4.13, 8.87, 9.65], [1.54, 0.53, 9.65], [4.78, 2.26, 9.68], [4.96, 6.83, 9.74], [3.69, 4.8, 10.02], [0.09, 3.87, 10.62], [2.53, 8.58, 10.73], [1.64, 2.9, 11.32], [0.08, 0.93, 11.49], [0.58, 5.53, 11.54], [3.62, 7.2, 11.76], [1.0, 8.29, 11.89], [3.18, 0.58, 11.96], [2.74, 5.14, 12.11], [4.25, 3.19, 12.26], [2.63, 2.21, 12.9], [0.0, 6.91, 12.9], [1.01, 1.22, 13.52], [2.53, 8.67, 13.71], [2.05, 3.86, 13.85], [4.24, 5.56, 14.01], [1.62, 6.61, 14.03], [4.67, 8.31, 14.2], [5.15, 3.5, 14.34], [3.64, 1.55, 14.52], [0.0, 0.55, 15.14], [2.63, 5.26, 15.14], [1.62, 8.96, 15.77], [0.1, 7.01, 15.95], [0.58, 2.2, 16.09], [3.64, 3.9, 16.26], [1.01, 4.95, 16.28], [3.21, 6.65, 16.44], [2.73, 1.84, 16.58], [4.24, 9.29, 16.77], [2.63, 8.3, 17.39], [0.0, 3.6, 17.39], [1.01, 7.3, 18.02], [2.53, 5.35, 18.2], [2.05, 0.54, 18.34], [4.24, 2.24, 18.51], [1.62, 3.29, 18.53], [4.67, 4.99, 18.69], [5.15, 0.18, 18.83], [3.64, 7.63, 19.02], [0.0, 6.64, 19.64], [2.63, 1.94, 19.64], [1.62, 5.64, 20.26], [0.1, 3.69, 20.45], [0.58, 8.29, 20.59], [3.64, 0.58, 20.75], [1.01, 1.63, 20.77], [3.21, 3.33, 20.94], [2.73, 7.93, 21.08], [4.24, 5.97, 21.26], [2.63, 4.98, 21.89], [0.0, 0.28, 21.89], [1.01, 3.99, 22.51], [2.53, 2.03, 22.7], [2.05, 6.63, 22.84], [4.24, 8.33, 23.0], [1.62, 9.38, 23.02], [4.67, 1.67, 23.19], [5.15, 6.27, 23.33], [3.64, 4.31, 23.51], [5.27, 3.32, 24.13], [2.63, 8.03, 24.16], [1.65, 2.34, 24.76], [0.12, 0.42, 24.97], [0.56, 4.98, 25.09], [3.6, 6.63, 25.21], [0.97, 7.76, 25.32], [3.23, 9.39, 25.51], [2.71, 4.56, 25.53], [4.29, 2.64, 25.74], [2.72, 1.64, 26.48], [5.15, 6.38, 26.36], [1.04, 0.73, 27.07], [2.36, 8.15, 27.26], [2.1, 3.31, 27.31], [4.2, 4.93, 27.49], [1.53, 6.08, 27.49], [4.43, 7.65, 27.76], [5.24, 2.92, 27.77], [3.78, 1.16, 28.08], [5.09, 9.37, 28.57], [2.5, 4.79, 28.55], [1.25, 8.3, 29.27], [5.22, 6.28, 29.37], [0.85, 4.2, 29.48], [3.18, 5.8, 29.94], [1.33, 0.71, 42.89], [2.65, 2.94, 42.87], [5.26, 2.94, 42.87], [3.95, 0.6, 43.23], [3.96, 3.72, 40.76], [2.69, 1.45, 40.77], [5.23, 1.45, 40.77], [1.33, 3.8, 40.75], [1.33, 0.77, 38.59], [2.64, 2.95, 38.58], [0.01, 2.95, 38.58], [3.96, 0.6, 38.56], [3.94, 3.67, 36.37], [2.63, 1.49, 36.4], [5.24, 1.47, 36.35], [1.31, 3.84, 36.39], [1.27, 0.75, 34.16], [2.58, 2.97, 34.22], [5.27, 2.97, 34.16], [3.88, 0.63, 34.14], [3.85, 3.61, 32.1], [2.57, 1.53, 31.97], [5.22, 1.46, 31.93], [1.21, 3.84, 31.62], [1.33, 5.42, 42.89], [2.65, 7.64, 42.87], [5.26, 7.64, 42.87], [3.95, 5.3, 43.23], [3.96, 8.42, 40.76], [2.69, 6.15, 40.77], [5.23, 6.15, 40.77], [1.33, 8.51, 40.75], [1.33, 5.48, 38.59], [2.64, 7.65, 38.58], [0.01, 7.65, 38.58], [3.96, 5.31, 38.56], [3.96, 8.39, 36.4], [2.67, 6.2, 36.36], [0.02, 6.2, 36.38], [1.35, 8.55, 36.36], [1.37, 5.41, 34.23], [2.53, 7.66, 33.98], [5.23, 7.74, 34.27], [3.98, 5.36, 34.12], [4.09, 8.5, 31.99], [2.82, 6.22, 31.81], [0.33, 6.42, 32.26], [1.46, 8.66, 31.39]], "largest_force_eV_per_A": 0.062}, "notes_on_the_results": {"warnings": ["YFeO₃'s bare levels, and so the dipole, are those of its partly filled plane, and may be far from a real surface's. So may the line-up, where the crystals hardly bond."]}, "run_times": ["structure search with the learned potential PET-MAD and D3 (148 atoms): 384 s on 16 vCPUs (AMD EPYC).", "r²SCAN+rVV10 potentials and edges of a bulk crystal in our DFT code (20 atoms): 20 s on 16 vCPUs (Intel Xeon).", "HSE06 band edges of a bulk crystal in our DFT code (20 atoms): 21 s on 16 vCPUs (AMD EPYC).", "r²SCAN+rVV10 relaxation of a slab in our DFT code, 6 runs (48 to 148 atoms): 82 to 4,158 s each on 16 vCPUs (AMD EPYC, Intel Xeon).", "r²SCAN+rVV10 single point of a slab in our DFT code, 2 runs (148 atoms): 568 to 689 s each on 60 vCPUs (Intel Xeon).", "r²SCAN+rVV10 single point of a slab in our DFT code, 3 runs (48 to 100 atoms): 77 to 358 s each on 16 vCPUs (AMD EPYC)."]}